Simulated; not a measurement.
{"property": "segregation of a dopant, solute or vacancy to a planar fault", "host": "Au", "host_structure": "fcc", "fault": "top of the slip by 1/6[1 1 -2] on (1 1 1)", "guest": "Sb on a site of Au", "series": ["Guests on sites of Au at the top of the slip by 1/6[1 1 -2] on (1 1 1) in fcc Au"], "definition": "A segregation energy is that of the cell with the guest at a site, less that with it at the reference, 10.8 Å from the fault's middle. A negative one means that the fault binds the guest. The crystal has slipped by 0.55 of the vector, where its energy is highest, so a negative one lowers the barrier to slip.", "method": "r²SCAN, with plane waves and PAW, in a fixed periodic cell of 108 sites, in which the faults lie 22 Å apart and the guest 10.1 Å from its images. The learned potential PET-MAD, which knows no charge, relaxed 15 starts, with the guest or its neighbours pushed off each site. r²SCAN relaxed every atom, from each ideal site, keeping each start's symmetry, with each atomic plane's centre held sideways. The plane waves faded out smoothly about a cutoff of 420 eV, with Gaussian smearing of 0.2 eV, and energies are taken to zero width. It was relaxed on 4×4×1 k-points, and its energy is on 6×6×2. The DFT code's search for lower electronic states ran on each final structure, on the coarser mesh, and included magnetic ones. PBEsol and RPBE repeated the main sites as single points on r²SCAN's structures, at 330 and 330 eV. The structures were scaled by 0.990 for PBEsol and 1.018 for RPBE, which brings the pure host to that functional's own volume. There is no spin–orbit coupling, and no vibration or temperature. Neighbours are listed out to 3.56 Å, or to 1.22 times the nearest one's distance if that is more.", "known_errors": "These segregation energies haven't been checked against measurements. Wider or longer cells, or denser k-meshes, moved the energies of ten substitutional solutes in nonmagnetic elemental metals by 0.005 eV (5%) on average, and at most by 0.02. Larger cells weren't tried in compounds. A search with three times the starts and no symmetry changed one of 13 cases drawn at random, none of them an interstitial, by over 0.01 eV. That was Ni in TiN, by 0.06, which can leave its site in several directions. A metal's expansion is an estimate, corrected by the finer mesh's stress and a guessed stiffness, and can differ by 0.05 Å from its relaxed structure's.", "segregation_energy_on_the_site_nearest_the_fault's_middle_eV": {"r2SCAN": -0.116, "PBEsol": -0.133, "RPBE": -0.094}, "agreement": "The methods agree on the sign. They span 0.039, or 34% of their mean size.", "sites": [{"height_ang": -1.23, "segregation_energy_eV": {"r2SCAN": -0.116, "PBEsol": -0.133, "RPBE": -0.094}, "r2SCAN": {"without_the_guest": {"neighbours_ang": "2 Au at 2.857, 6 Au at 2.916, 3 Au at 2.924, 1 Au at 3.462", "bader_charge_e": 0.0}, "neighbours_ang": "2 Au at 2.892, 4 Au at 2.953, 3 Au at 2.977, 2 Au at 3.004, 1 Au at 3.475", "move_off_the_site_ang": 0.04, "bader_charge_e": 0.66, "segregation_on_the_coarser_mesh_eV": -0.132}}, {"height_ang": -3.62, "segregation_energy_eV": {"r2SCAN": -0.031, "PBEsol": -0.046, "RPBE": -0.026}, "r2SCAN": {"without_the_guest": {"neighbours_ang": "9 Au at 2.916, 3 Au at 2.924", "bader_charge_e": 0.0}, "neighbours_ang": "4 Au at 2.951, 2 Au at 2.957, 3 Au at 2.975, 3 Au at 2.986", "move_off_the_site_ang": 0.02, "bader_charge_e": 0.67, "segregation_on_the_coarser_mesh_eV": -0.038}}, {"height_ang": -6.0, "segregation_energy_eV": {"r2SCAN": -0.002}, "r2SCAN": {"without_the_guest": {"neighbours_ang": "12 Au at 2.916", "bader_charge_e": 0.0}, "neighbours_ang": "6 Au at 2.953, 3 Au at 2.974, 3 Au at 2.979", "move_off_the_site_ang": 0.0, "bader_charge_e": 0.67, "segregation_on_the_coarser_mesh_eV": -0.007}}, {"height_ang": -8.38, "segregation_energy_eV": {"r2SCAN": 0.004}, "r2SCAN": {"without_the_guest": {"neighbours_ang": "12 Au at 2.916", "bader_charge_e": 0.0}, "neighbours_ang": "6 Au at 2.953, 6 Au at 2.976", "move_off_the_site_ang": 0.0, "bader_charge_e": 0.67, "segregation_on_the_coarser_mesh_eV": 0.008}}, {"height_ang": -10.76, "role": "the reference", "stands_at_eV": 0.0, "r2SCAN": {"without_the_guest": {"neighbours_ang": "12 Au at 2.917", "bader_charge_e": 0.0}, "neighbours_ang": "6 Au at 2.953, 6 Au at 2.976", "move_off_the_site_ang": 0.0, "bader_charge_e": 0.67}}], "change_in_the_fault's_energy_for_each_percent_of_those_sites_mJ_per_m2": {"about": "It's an estimate for dilute guests spread at random, with no segregation. One part sums the energies on the 6 atomic planes of Au nearest the fault, and is uncertain by about 0.7, from the reference alone. The other is from the fault's own stress, as each per cent changes the lattice by +0.137%, taken as alike along all axes.", "r2SCAN": -3.1, "its_parts": {"from_the_sites": -6.5, "from_the_lattice": 3.4}}, "relaxation_volume_at_the_reference_from_the_cell's_pressure_r2SCAN_ang3": 7.2, "clean_fault_r2SCAN": {"energy_mJ_per_m2": 76.1, "expansion_along_the_normal_ang": 0.09, "volume_for_each_site_ang3": 17.62}, "perfect_crystal_r2SCAN": {"space_group": "Fm-3m (225)", "unstrained_cell_to_which_the_indices_refer": {"a_ang": 4.124, "b_ang": 4.124, "c_ang": 4.124, "alpha": 90.0, "beta": 90.0, "gamma": 90.0}, "bulk_modulus_at_fixed_shape_and_sites_GPa": 154}, "structures_r2SCAN": {"about": "The atoms are those nearest the guest, in Å from it, with z along the fault's normal.", "cell_ang": [[8.749, -5.051, 0.0], [0.0, 10.103, 0.0], [0.802, 0.463, 21.524]], "at_a_height_of_-1.23_ang": ["Sb 0.000 0.000 0.000", "Au 0.826 -1.229 2.484", "Au -0.651 1.330 2.484", "Au 1.500 -2.541 -0.026", "Au -1.450 2.570 -0.026", "Au -1.487 -2.554 -0.034", "Au -2.955 -0.011 -0.034", "Au -1.459 -0.843 -2.453", "Au 1.498 2.573 -0.042", "Au 2.977 0.011 -0.042", "Au 1.493 -0.842 -2.467", "Au 0.018 1.714 -2.467", "Au -2.122 -1.225 2.465", "Au 2.294 1.325 2.444", "Au 0.014 -3.348 -2.431", "Au -2.892 1.686 -2.431", "Au 2.924 1.688 -2.444", "Au -0.641 -3.735 2.430", "Au -3.555 1.312 2.430", "Au 3.734 -1.213 2.430", "Au 0.816 3.840 2.430", "Au -0.649 -0.375 4.843", "Au 2.279 -3.744 2.441", "Au -2.103 3.845 2.441", "Au 0.021 -5.030 -0.032", "Au -4.346 2.533 -0.032", "Au -4.372 -2.524 -0.040", "Au -4.376 -0.842 -2.444", "Au -2.917 -3.369 -2.444", "Au 2.941 -3.361 -2.436"], "at_the_reference": ["Sb 0.000 0.000 0.000", "Au 1.477 2.557 0.001", "Au 2.953 0.001 0.001", "Au -1.477 -2.557 -0.001", "Au 1.476 -2.557 0.000", "Au -2.953 -0.001 -0.001", "Au -1.476 2.557 0.000", "Au 0.000 -1.709 2.436", "Au 1.480 -0.855 -2.436", "Au -1.480 0.855 2.436", "Au 0.000 1.709 -2.436", "Au 1.480 0.855 2.437", "Au -1.480 -0.855 -2.437", "Au 0.000 -3.363 -2.398", "Au 2.913 -1.681 2.397", "Au -2.913 1.681 -2.398", "Au 0.000 3.363 2.397", "Au 2.912 1.681 -2.399", "Au -2.912 -1.681 2.399", "Au -4.375 -2.526 0.000", "Au 0.000 -5.051 0.000", "Au -4.375 2.526 0.000", "Au 2.927 3.373 2.397", "Au -4.384 -0.848 -2.397", "Au 4.384 0.848 2.397", "Au -2.927 -3.373 -2.397", "Au 1.457 -4.221 2.397", "Au 2.927 -3.372 -2.397", "Au -2.927 3.372 2.397", "Au -1.457 4.221 -2.397"]}, "run_times": ["r²SCAN relaxation of the perfect crystal, in the DFT code (1 atoms): 12 s on 8 vCPUs (AMD EPYC).", "r²SCAN single points of the perfect crystal, in the DFT code (9 atoms): 137 s on 8 vCPUs (AMD EPYC).", "r²SCAN relaxations and single points along a slip, in the DFT code, 2 runs (9 atoms): 99 to 1,285 s each on 16 vCPUs (AMD EPYC).", "a search of a guest's sites and forms on the learned potential PET-MAD (108 atoms): 44 s on 16 vCPUs (Intel Xeon).", "r²SCAN runs of the wide cell without a guest, in the DFT code, 2 runs (108 atoms): 78 to 742 s each on 16 vCPUs (AMD EPYC).", "r²SCAN relaxation and single point of a guest at one site, in the DFT code, 5 runs (108 atoms): 1,349 to 2,828 s each on 16 vCPUs (AMD EPYC 9755, Intel Xeon, Intel Xeon 6975P-C).", "PBEsol search for the perfect crystal's volume, in the DFT code (1 atoms): 5 s on 8 vCPUs (AMD EPYC).", "PBEsol single points on r²SCAN's structures, in the DFT code, 3 runs (108 atoms): 490 to 706 s each on 16 vCPUs (AMD EPYC 9755, Intel Xeon 6975P-C).", "RPBE search for the perfect crystal's volume, in the DFT code (1 atoms): 5 s on 8 vCPUs (AMD EPYC).", "RPBE single points on r²SCAN's structures, in the DFT code, 3 runs (108 atoms): 529 to 2,454 s each on 16 vCPUs (AMD EPYC, Intel Xeon)."]}